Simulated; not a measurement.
{"subject": "Diffusion of Ag along the coincidence interface of Cu(111) with two sheets of graphene", "series": ["Solutes and the host's own atoms diffusing along the coincidence interface of Cu(111) with two sheets of graphene, in which the moving element changes", "Diffusion of Ag along interfaces of Cu (fcc), in which the liner or cap changes"], "method": "Plane-wave PAW r²SCAN+rVV10, at a cutoff of 450 eV, with no spin–orbit coupling, zero-point energy, tunnelling or entropy. The periodic cell has 136 sites and one defect, 8.7 Å from its images. Its size is fixed, as are the atoms at its second interface, 15.5 Å away through the Cu and 6.6 Å on the other side. The sheets were kept from sliding as a whole. The perfect crystal's cell has 108 sites, and meshes that are about as dense. A learned potential proposed the defect's forms and the hops between them, some of several atoms at once, from 4.5 Å into the Cu, where heights are negative, to 1.0 Å beyond the interface. The guest wasn't tried on the sites of the C or inside that, where it may lie lower. An optimiser of ours then relaxed on r²SCAN+rVV10's forces the forms that might be lowest, and the forms and saddles of the lowest routes, aiming at 0.03 eV/Å, on 6 k-points and with a Gaussian smearing of 0.25 eV. Those runs had no spin. Hops in which atoms pass from site to site in a ring round the cell were left out. Each relaxed hop was traced from end to end, in steps that move no atom by more than about 1 Å, so a short one may have no points but its ends and its top. No frequencies were calculated. Each energy is a single point on 36 k-points, with a search for lower electronic states, extrapolated from a smearing of 0.15 eV. There the program solves a few k-points and interpolates to the rest, and the search's trials take a coarser mesh. The other methods are such single points on r²SCAN+rVV10's deciding structures, on 36 k-points, scaled to their own volume of Cu: rev-vdW-DF2 (390 eV, lengths × 1.0138) and RPBE+D4 (390 eV, lengths × 0.998). Lengths, charges and moments are r²SCAN+rVV10's. A route is a chain of hops that carries Ag on without end, at least partly along the named direction, and its migration barrier is its highest point over that defect's lowest form. A guest and its vacancy or extra atom travel together, within about half the cell's width, so routes on which they part are left out. Each activation energy counts from the lowest state in its own cell, so where the interface binds the mover it can have a higher one than the crystal and still carry more. An activation energy adds the cost of forming that defect from the lowest state of Ag in the same cell, with the host's atoms taken from or given to the perfect crystal.", "known_errors": "In random cases without a gap, a second search, twice as hard and on another potential, changed the easiest direction's value by 0.03 eV on average (2% of the mean value), and by over 0.1 eV in 4 of 32, and the other direction's by 0.02 eV on average (1% of the mean value), and by over 0.1 eV in 3 of 32. In tests, mostly of metals' grain boundaries, a new search in a cell of about twice the area changed the easiest direction's value by 0.15 eV on average (8% of the mean value), and by over 0.1 eV in 7 of 12, and the other direction's by 0.13 eV on average (6% of the mean value), and by over 0.1 eV in 3 of 11. One ordered boundary or interface at 0 K isn't a real one, which is more disordered and has many routes.", "lab_check": "This sort missed its lab check, of activation energies along wires' interfaces. Differences between liners or caps were off by 0.39 eV, or 128% of their measured size. Real liners and caps are often amorphous, and ours are crystals.", "clean_interface": {"method": "r²SCAN+rVV10", "surface_cells_of_wire_and_partner": [12, 13], "angle_between_their_shortest_lattice_vectors_deg": 16.1, "wire_strain_percent": 0, "partner_principal_strains_percent": [-1.5, -1.5], "wire_thickness_A": 15.5, "partner_thickness_A": 6.6, "wire_atoms_in_a_full_layer": 12, "wire_atoms_added_at_the_interface": 0, "wires_outer_layers": [{"atoms": 12, "spacing_from_the_partners_first_layer_A": 3.26}], "pairs_across_the_interface": {"Cu-C": {"shortest_A": 3.28}}, "work_of_separation_J_m2": 0.49, "work_of_parting_one_layer_within_the_wire_J_m2": 3.25, "found_by": "learned potentials' searches over translations and the number of the wire's atoms, with the lowest forms relaxed in r²SCAN+rVV10. The orientation and termination were chosen, and the interface was kept sharp."}, "doubts": ["Some of these results are doubtful; see the notes after them."], "in_the_perfect_crystal": [{"defect": "Ag on a site", "searched": {"PET-MAD": {"starts": 5, "forms": 1}, "r²SCAN+rVV10": {"forms": 1}}, "forms": [{"form": "A", "Ag": {"neighbours_A": {"Cu": [2.58, 2.58, 2.58, 2.58, 2.58, 2.58, 2.58, 2.58, 2.58, 2.58, 2.58, 2.58]}, "next_atom_beyond_those_A": 3.56, "Voronoi_volume_A3": 12.1, "from_the_nearest_Cu_site_A": 0.0, "Bader_charge_e": -0.18}, "over_the_lowest_form_eV": {"r²SCAN+rVV10": 0.0}}], "lowest_form_over_the_lowest_state_of_Ag_here_eV": {"r²SCAN+rVV10": 0.0, "rev-vdW-DF2": 0.0, "RPBE+D4": 0.0}}, {"defect": "Ag in place of Cu, with one Cu vacancy", "searched": {"PET-MAD": {"starts": 20, "forms": 8, "paths": 20}, "r²SCAN+rVV10": {"forms": 2, "paths": 2, "further_tops_looked_at": 2}}, "forms": [{"form": "A", "Ag": {"neighbours_A": {"Cu": [2.53, 2.53, 2.53, 2.54, 2.57, 2.57, 2.62, 2.62, 2.62, 2.63, 2.67]}, "next_atom_beyond_those_A": 3.41, "Voronoi_volume_A3": 13.3, "from_the_nearest_Cu_site_A": 0.15, "Bader_charge_e": -0.15}, "emptiest_Cu_site_before_it_was_emptied": {"neighbours_A": {"Cu": [2.52, 2.52, 2.52, 2.52, 2.52, 2.52, 2.52, 2.52, 2.52, 2.52, 2.52, 2.52]}, "next_atom_beyond_those_A": 3.56, "Voronoi_volume_A3": 11.3}, "nearest_atom_to_that_site_now_A": 2.37, "Ag_to_that_A": 2.37, "over_the_lowest_form_eV": {"r²SCAN+rVV10": 0.0}}, {"form": "B", "Ag": {"neighbours_A": {"Cu": [2.57, 2.58, 2.58, 2.58, 2.58, 2.58, 2.58, 2.58, 2.59, 2.59, 2.59, 2.59]}, "next_atom_beyond_those_A": 3.54, "Voronoi_volume_A3": 12.2, "from_the_nearest_Cu_site_A": 0.02, "Bader_charge_e": -0.17}, "emptiest_Cu_site_before_it_was_emptied": {"neighbours_A": {"Cu": [2.52, 2.52, 2.52, 2.52, 2.52, 2.52, 2.52, 2.52, 2.52, 2.52, 2.52, 2.52]}, "next_atom_beyond_those_A": 3.56, "Voronoi_volume_A3": 11.3}, "nearest_atom_to_that_site_now_A": 2.44, "Ag_to_that_A": 4.34, "over_the_lowest_form_eV": {"r²SCAN+rVV10": 0.15}}], "lowest_form_over_the_lowest_state_of_Ag_here_eV": {"r²SCAN+rVV10": 1.1, "rev-vdW-DF2": 0.99, "RPBE+D4": 1.54}, "main_hops": [{"hop": 1, "between_forms": ["A", "A"], "atoms_that_move_A": [["Ag", 2.22]], "Ag_at_the_top": {"neighbours_A": {"Cu": [2.43, 2.43, 2.43, 2.43, 2.75, 2.75, 2.75, 2.76]}, "next_atom_beyond_those_A": 3.28, "Voronoi_volume_A3": 15.1, "Bader_charge_e": -0.05}, "top_over_its_two_ends_eV": {"r²SCAN+rVV10": [0.65, 0.65]}, "top_over_the_lowest_form_eV": {"r²SCAN+rVV10": 0.65}}, {"hop": 2, "between_forms": ["A", "B"], "atoms_that_move_A": [["Cu", 2.42]], "Cu_at_the_top": {"neighbours_A": {"Cu": [2.33, 2.33, 2.33, 2.33]}, "next_atom_beyond_those_A": 2.7, "Voronoi_volume_A3": 14.2, "Bader_charge_e": 0.08}, "top_over_its_two_ends_eV": {"r²SCAN+rVV10": [0.82, 0.67]}, "top_over_the_lowest_form_eV": {"r²SCAN+rVV10": 0.82}}], "lowest_route_in_any_direction": {"hops_in_a_repeat": 7, "repeat_A": 2.52, "highest_hop": 2, "migration_barrier_eV": {"r²SCAN+rVV10": 0.82, "rev-vdW-DF2": 0.72, "RPBE+D4": 0.82}}}, {"defect": "Ag as an interstitial, or on a site beside an interstitial Cu atom", "not_calculated": "The learned potential put this defect's forms, and any routes that it found, over 1 eV above another's."}], "at_the_interface": [{"defect": "Ag on a site", "searched": {"PET-MAD": {"starts": 24, "forms": 8}, "r²SCAN+rVV10": {"forms": 4}}, "forms": [{"form": "A", "Ag": {"height_A": -1.36, "neighbours_A": {"Cu": [2.59, 2.59, 2.59, 2.59, 2.59, 2.59, 2.71, 2.71, 2.71]}, "next_atom_beyond_those_A": 3.05, "Voronoi_volume_A3": 15.5, "from_the_nearest_Cu_site_A": 0.26, "Bader_charge_e": -0.11}, "over_the_lowest_form_eV": {"r²SCAN+rVV10": 0.0}}], "lowest_form_over_the_lowest_state_of_Ag_here_eV": {"r²SCAN+rVV10": 0.0, "rev-vdW-DF2": 0.0, "RPBE+D4": 0.0}}, {"defect": "Ag in place of Cu, with one Cu vacancy", "searched": {"PET-MAD": {"starts": 216, "forms": 184, "paths": 577}, "r²SCAN+rVV10": {"forms": 29, "paths": 14, "further_tops_looked_at": 44}}, "forms": [{"form": "A", "Ag": {"height_A": -1.39, "neighbours_A": {"Cu": [2.58, 2.58, 2.63, 2.63, 2.63, 2.65, 2.68, 2.73]}, "next_atom_beyond_those_A": 3.04, "Voronoi_volume_A3": 17.3, "from_the_nearest_Cu_site_A": 0.26, "Bader_charge_e": -0.08}, "emptiest_Cu_site_before_it_was_emptied": {"height_A": -1.63, "neighbours_A": {"Cu": [2.5, 2.5, 2.5, 2.52, 2.52, 2.52, 2.52, 2.52, 2.52]}, "next_atom_beyond_those_A": 3.43, "Voronoi_volume_A3": 14.2}, "nearest_atom_to_that_site_now_A": 2.43, "Ag_to_that_A": 2.43, "over_the_lowest_form_eV": {"r²SCAN+rVV10": 0.0}}, {"form": "B", "Ag": {"height_A": -1.39, "neighbours_A": {"Cu": [2.58, 2.58, 2.63, 2.63, 2.63, 2.65, 2.69, 2.72]}, "next_atom_beyond_those_A": 3.03, "Voronoi_volume_A3": 17.4, "from_the_nearest_Cu_site_A": 0.26, "Bader_charge_e": -0.08}, "emptiest_Cu_site_before_it_was_emptied": {"height_A": -1.63, "neighbours_A": {"Cu": [2.5, 2.5, 2.5, 2.51, 2.52, 2.52, 2.52, 2.52, 2.52]}, "next_atom_beyond_those_A": 3.28, "Voronoi_volume_A3": 14.2}, "nearest_atom_to_that_site_now_A": 2.44, "Ag_to_that_A": 2.44, "over_the_lowest_form_eV": {"r²SCAN+rVV10": 0.01}}, {"form": "C", "Ag": {"height_A": -1.39, "neighbours_A": {"Cu": [2.58, 2.58, 2.63, 2.63, 2.64, 2.65, 2.68, 2.72]}, "next_atom_beyond_those_A": 3.06, "Voronoi_volume_A3": 17.3, "from_the_nearest_Cu_site_A": 0.26, "Bader_charge_e": -0.08}, "emptiest_Cu_site_before_it_was_emptied": {"height_A": -1.63, "neighbours_A": {"Cu": [2.5, 2.5, 2.5, 2.51, 2.52, 2.52, 2.52, 2.52, 2.52]}, "next_atom_beyond_those_A": 3.28, "Voronoi_volume_A3": 14.2}, "nearest_atom_to_that_site_now_A": 2.43, "Ag_to_that_A": 2.43, "over_the_lowest_form_eV": {"r²SCAN+rVV10": 0.01}}, {"form": "D", "Ag": {"height_A": -1.45, "neighbours_A": {"Cu": [2.55, 2.55, 2.58, 2.58, 2.6, 2.6, 2.65, 2.65]}, "next_atom_beyond_those_A": 3.13, "Voronoi_volume_A3": 16.0, "from_the_nearest_Cu_site_A": 0.17, "Bader_charge_e": -0.13}, "emptiest_Cu_site_before_it_was_emptied": {"height_A": -3.66, "neighbours_A": {"Cu": [2.5, 2.5, 2.5, 2.51, 2.51, 2.51, 2.52, 2.52, 2.52, 2.52, 2.52, 2.52]}, "next_atom_beyond_those_A": 3.55, "Voronoi_volume_A3": 11.2}, "nearest_atom_to_that_site_now_A": 2.48, "Ag_to_that_A": 2.63, "over_the_lowest_form_eV": {"r²SCAN+rVV10": 0.24}}], "lowest_form_over_the_lowest_state_of_Ag_here_eV": {"r²SCAN+rVV10": 0.8, "rev-vdW-DF2": 0.71, "RPBE+D4": 0.98}, "main_hops": [{"hop": 1, "between_forms": ["B", "C"], "atoms_that_move_A": [["Ag", 2.32]], "Ag_at_the_top": {"height_A": -1.33, "neighbours_A": {"Cu": [2.43, 2.47, 2.52]}, "next_atom_beyond_those_A": 2.9, "Voronoi_volume_A3": 19.5, "Bader_charge_e": 0.03}, "top_over_its_two_ends_eV": {"r²SCAN+rVV10": [0.62, 0.62]}, "top_over_the_lowest_form_eV": {"r²SCAN+rVV10": 0.63}}, {"hop": 2, "between_forms": ["one that isn't listed", "one that isn't listed"], "atoms_that_move_A": [["Cu", 2.44]], "Cu_at_the_top": {"height_A": -2.57, "neighbours_A": {"Cu": [2.33, 2.35, 2.36, 2.64, 2.71, 2.75, 2.76], "Ag": [2.49]}, "next_atom_beyond_those_A": 3.18, "Voronoi_volume_A3": 15.5, "Bader_charge_e": 0.07}, "top_over_the_lowest_form_eV": {"r²SCAN+rVV10": 0.72}}, {"hop": 3, "between_forms": ["one that isn't listed", "D"], "atoms_that_move_A": [["Cu", 2.44]], "Cu_at_the_top": {"height_A": -2.58, "neighbours_A": {"Cu": [2.32, 2.34, 2.36, 2.64, 2.7, 2.76, 2.77], "Ag": [2.48]}, "next_atom_beyond_those_A": 3.18, "Voronoi_volume_A3": 15.4, "Bader_charge_e": 0.07}, "top_over_the_lowest_form_eV": {"r²SCAN+rVV10": 0.73}}, {"hop": 4, "between_forms": ["one that isn't listed", "one that isn't listed"], "atoms_that_move_A": [["Cu", 2.43]], "Cu_at_the_top": {"height_A": -2.57, "neighbours_A": {"Cu": [2.33, 2.34, 2.36, 2.64, 2.71, 2.76, 2.77], "Ag": [2.49]}, "next_atom_beyond_those_A": 3.18, "Voronoi_volume_A3": 15.4, "Bader_charge_e": 0.07}, "top_over_the_lowest_form_eV": {"r²SCAN+rVV10": 0.73}}, {"hop": 5, "between_forms": ["B", "D"], "atoms_that_move_A": [["Cu", 2.45]], "Cu_at_the_top": {"height_A": -2.58, "neighbours_A": {"Cu": [2.32, 2.34, 2.36, 2.64, 2.7, 2.76, 2.77], "Ag": [2.49]}, "next_atom_beyond_those_A": 3.18, "Voronoi_volume_A3": 15.4, "Bader_charge_e": 0.07}, "top_over_its_two_ends_eV": {"r²SCAN+rVV10": [0.73, 0.5]}, "top_over_the_lowest_form_eV": {"r²SCAN+rVV10": 0.74}}], "lowest_route_along_[-101]": {"hops_in_a_repeat": 22, "repeat_A": {"[-101]": 7.55, "[1-21]": 4.36}, "highest_hop": 5, "migration_barrier_eV": {"r²SCAN+rVV10": 0.74, "rev-vdW-DF2": 0.65, "RPBE+D4": 0.84}}, "lowest_route_along_[1-21]": {"hops_in_a_repeat": 22, "repeat_A": {"[-101]": 7.55, "[1-21]": 4.36}, "highest_hop": 5, "migration_barrier_eV": {"r²SCAN+rVV10": 0.74, "rev-vdW-DF2": 0.65, "RPBE+D4": 0.84}}}, {"defect": "Ag as an interstitial, or on a site beside an interstitial Cu atom", "searched": {"PET-MAD": {"starts": 148, "forms": 58, "paths": 836}, "r²SCAN+rVV10": {"forms": 26, "paths": 4, "further_tops_looked_at": 61}}, "forms": [{"form": "A", "Ag": {"height_A": -1.36, "neighbours_A": {"Cu": [2.59, 2.59, 2.61, 2.61, 2.61, 2.61, 2.75, 2.75, 2.79, 3.05], "C": [3.17]}, "next_atom_beyond_those_A": 3.36, "Voronoi_volume_A3": 16.1, "from_the_nearest_Cu_site_A": 0.27, "Bader_charge_e": -0.09}, "Cu_atom_farthest_off_a_site": {"height_A": -0.05, "neighbours_A": {"C": [2.05, 2.23, 2.29], "Cu": [2.3, 2.32, 2.34]}, "next_atom_beyond_those_A": 2.66, "Voronoi_volume_A3": 13.6, "from_the_nearest_Cu_site_A": 2.09}, "Ag_to_that_A": 3.05, "host_atoms_well_off_their_sites": 1, "over_the_lowest_form_eV": {"r²SCAN+rVV10": 0.0}}, {"form": "B", "Ag": {"height_A": -1.37, "neighbours_A": {"Cu": [2.6, 2.6, 2.6, 2.6, 2.61, 2.61, 2.75, 2.77, 2.77]}, "next_atom_beyond_those_A": 3.04, "Voronoi_volume_A3": 16.0, "from_the_nearest_Cu_site_A": 0.26, "Bader_charge_e": -0.09}, "Cu_atom_farthest_off_a_site": {"height_A": -0.02, "neighbours_A": {"C": [2.11, 2.14, 2.38, 2.43], "Cu": [2.31, 2.31, 2.37]}, "next_atom_beyond_those_A": 2.66, "Voronoi_volume_A3": 13.4, "from_the_nearest_Cu_site_A": 2.12}, "Ag_to_that_A": 3.04, "host_atoms_well_off_their_sites": 1, "over_the_lowest_form_eV": {"r²SCAN+rVV10": 0.03}}, {"form": "C", "Ag": {"height_A": -0.11, "neighbours_A": {"C": [2.23, 2.42, 2.46], "Cu": [2.36, 2.41, 2.46]}, "next_atom_beyond_those_A": 2.82, "Voronoi_volume_A3": 15.9, "from_the_nearest_Cu_site_A": 1.97, "Bader_charge_e": 0.14}, "over_the_lowest_form_eV": {"r²SCAN+rVV10": 0.73}}], "lowest_form_over_the_lowest_state_of_Ag_here_eV": {"r²SCAN+rVV10": 0.92, "rev-vdW-DF2": 0.84, "RPBE+D4": 1.29}, "main_hops": [{"hop": 1, "between_forms": ["one that isn't listed", "one that isn't listed"], "atoms_that_move_A": [["Ag", 2.81]], "Ag_at_the_top": {"height_A": -0.09, "neighbours_A": {"Cu": [2.37, 2.43, 2.44], "C": [2.39, 2.41, 2.48, 2.54, 2.6, 2.63]}, "next_atom_beyond_those_A": 3.21, "Voronoi_volume_A3": 15.7, "Bader_charge_e": 0.14}, "top_over_the_lowest_form_eV": {"r²SCAN+rVV10": 0.72}}, {"hop": 2, "between_forms": ["one that isn't listed", "one that isn't listed"], "atoms_that_move_A": [["Ag", 2.22]], "Ag_at_the_top": {"height_A": -0.09, "neighbours_A": {"Cu": [2.37, 2.43, 2.44], "C": [2.39, 2.42, 2.48, 2.54, 2.6, 2.63]}, "next_atom_beyond_those_A": 3.22, "Voronoi_volume_A3": 15.7, "Bader_charge_e": 0.14}, "top_over_the_lowest_form_eV": {"r²SCAN+rVV10": 0.72}}, {"hop": 3, "between_forms": ["C", "C"], "atoms_that_move_A": [["Ag", 2.19]], "Ag_at_the_top": {"height_A": -0.11, "neighbours_A": {"C": [2.23, 2.42, 2.46], "Cu": [2.36, 2.41, 2.46]}, "next_atom_beyond_those_A": 2.82, "Voronoi_volume_A3": 15.9, "Bader_charge_e": 0.14}, "top": "Its higher end, as no barrier was found between the two.", "top_over_its_two_ends_eV": {"r²SCAN+rVV10": [0.0, 0.0]}, "top_over_the_lowest_form_eV": {"r²SCAN+rVV10": 0.73}}, {"hop": 4, "between_forms": ["one that isn't listed", "C"], "atoms_that_move_A": [["Ag", 1.44]], "Ag_at_the_top": {"height_A": -0.11, "neighbours_A": {"C": [2.23, 2.42, 2.46], "Cu": [2.36, 2.41, 2.46]}, "next_atom_beyond_those_A": 2.82, "Voronoi_volume_A3": 15.9, "Bader_charge_e": 0.14}, "top": "Its higher end, as no barrier was found between the two.", "top_over_the_lowest_form_eV": {"r²SCAN+rVV10": 0.73}}], "lowest_route_along_[-101]": {"hops_in_a_repeat": 5, "repeat_A": {"[-101]": 7.55, "[1-21]": 4.36}, "highest_hop": 4, "migration_barrier_eV": {"r²SCAN+rVV10": 0.73, "rev-vdW-DF2": 0.67}}, "lowest_route_along_[1-21]": {"hops_in_a_repeat": 5, "repeat_A": {"[-101]": 7.55, "[1-21]": 4.36}, "highest_hop": 4, "migration_barrier_eV": {"r²SCAN+rVV10": 0.73, "rev-vdW-DF2": 0.67}}}], "result": {"in the perfect crystal": {"carried_in_r²SCAN+rVV10_by": "Ag in place of Cu, with one Cu vacancy", "activation_energy_eV": {"r²SCAN+rVV10": 1.92, "rev-vdW-DF2": 1.71, "RPBE+D4": 2.35}}, "along [-101]": {"carried_in_r²SCAN+rVV10_by": "Ag in place of Cu, with one Cu vacancy", "activation_energy_eV": {"r²SCAN+rVV10": 1.54, "rev-vdW-DF2": 1.36, "RPBE+D4": 1.82}}, "along [1-21]": {"carried_in_r²SCAN+rVV10_by": "Ag in place of Cu, with one Cu vacancy", "activation_energy_eV": {"r²SCAN+rVV10": 1.54, "rev-vdW-DF2": 1.36, "RPBE+D4": 1.82}}, "segregation_energy_eV_negative_if_bound": {"r²SCAN+rVV10": -0.55, "rev-vdW-DF2": -0.46, "RPBE+D4": -0.64}, "easiest_top_over_the_lowest_state_in_the_perfect_crystal_eV": {"r²SCAN+rVV10": 0.99, "rev-vdW-DF2": 0.9, "RPBE+D4": 1.18}, "easiest_direction_less_the_perfect_crystal_eV": {"r²SCAN+rVV10": -0.38, "rev-vdW-DF2": -0.34, "RPBE+D4": -0.53}, "agreement": "The methods agree on the sign. In r²SCAN+rVV10, rev-vdW-DF2 and RPBE+D4 the activation energy is lower along the interface. They span 0.19 eV, or 36% of the largest.", "with_the_segregation_energy_counted": {"about": "That difference plus the segregation energy is the change in the activation energy of the flux of Ag, while it's dilute and in equilibrium with the perfect crystal. A strongly bound one soon fills its sites, and then gains less.", "easiest_direction_less_the_perfect_crystal_eV": {"r²SCAN+rVV10": -0.94, "rev-vdW-DF2": -0.81, "RPBE+D4": -1.18}, "agreement": "The methods agree on the sign. In r²SCAN+rVV10, rev-vdW-DF2 and RPBE+D4 that flux has a lower activation energy along the interface. They span 0.37 eV, or 31% of the largest."}, "log10_rates": {"about": "The common logarithm of (kT/h) exp(−E/kT), per second, with that activation energy as E. The prefactor is assumed, and entropies and correlation are left out, so it may be off by a few powers of ten.", "at_100_C": {"easiest direction": {"r²SCAN+rVV10": -7.9, "rev-vdW-DF2": -5.5, "RPBE+D4": -11.7, "spread": 6.2}, "perfect crystal": {"r²SCAN+rVV10": -13.0, "rev-vdW-DF2": -10.2, "RPBE+D4": -18.8, "spread": 8.6}}, "at_400_C": {"easiest direction": {"r²SCAN+rVV10": 1.6, "rev-vdW-DF2": 3.0, "RPBE+D4": -0.5, "spread": 3.5}, "perfect crystal": {"r²SCAN+rVV10": -1.2, "rev-vdW-DF2": 0.3, "RPBE+D4": -4.4, "spread": 4.7}}}}, "structures": {"of": "Ag in place of Cu, with one Cu vacancy, at the interface, relaxed in r²SCAN+rVV10", "cell_A": [[7.5521, 4.3602, 0.0], [-7.5521, 4.3602, 0.0], [0.0, 0.0, 22.0995]], "interface_at_z_A": 11.05, "symbols": "C C C C C C C C C C C C C C C C C C C C C C C C C C Cu Cu Cu Cu Cu Cu Cu Cu Cu Cu Cu Cu C C C C C C C C C C C C C C C C C C C C C C C C C C Cu Cu Cu Cu Cu Cu Cu Cu Cu Cu Cu Cu Cu Cu Cu Cu Cu Cu Cu Cu Cu Cu Cu Cu Cu Cu Cu Cu Cu Cu Cu Cu Cu Cu Cu Cu Cu Cu Cu Cu Cu Cu Cu Cu Cu Cu Cu Cu Cu Cu Cu Cu Cu Cu Cu Cu Cu Cu Cu Cu Cu Cu Cu Cu Cu Cu Cu Cu Cu Cu Ag", "lowest_form_A": [[5.22, 5.0, 16.0], [4.83, 3.66, 16.0], [2.9, 5.67, 15.99], [2.51, 4.33, 15.99], [3.48, 3.32, 15.99], [3.09, 1.98, 15.99], [0.57, 6.34, 15.98], [0.19, 5.0, 15.98], [1.15, 3.99, 15.98], [0.77, 2.65, 15.99], [1.73, 1.64, 15.99], [1.35, 0.3, 15.99], [5.8, 2.65, 15.99], [5.41, 1.31, 15.99], [6.38, 0.3, 15.98], [6.0, -1.04, 15.99], [6.96, -2.05, 15.99], [6.58, -3.39, 16.0], [7.54, 4.33, 15.99], [7.16, 2.98, 15.99], [4.06, 0.97, 15.99], [3.67, -0.37, 15.99], [4.64, -1.38, 15.99], [4.25, 6.0, 16.0], [2.32, -0.7, 15.99], [1.93, 6.67, 15.99], [3.96, 5.72, 19.25], [2.7, -0.82, 19.25], [0.18, 7.9, 19.25], [6.48, -3.0, 19.25], [5.22, -0.82, 19.25], [1.45, 1.36, 19.25], [0.19, 3.54, 19.26], [6.48, 1.36, 19.26], [3.96, 1.36, 19.25], [2.7, 3.54, 19.25], [1.44, 5.73, 19.26], [5.22, 3.54, 19.25], [5.22, 5.0, 12.66], [3.87, 4.67, 12.68], [2.9, 5.68, 12.69], [1.55, 5.34, 12.7], [3.48, 3.33, 12.7], [2.13, 2.99, 12.7], [0.58, 6.34, 12.69], [6.77, 1.65, 12.69], [1.16, 4.0, 12.69], [7.36, -0.7, 12.68], [1.74, 1.65, 12.68], [0.38, 1.31, 12.66], [5.8, 2.66, 12.68], [4.45, 2.32, 12.69], [6.39, 0.31, 12.69], [5.03, -0.03, 12.69], [6.97, -2.04, 12.66], [5.61, -2.38, 12.66], [7.55, 4.33, 12.66], [6.19, 4.0, 12.66], [4.06, 0.98, 12.69], [2.71, 0.64, 12.69], [4.64, -1.37, 12.68], [3.29, -1.7, 12.69], [2.32, -0.7, 12.68], [0.96, 7.69, 12.68], [5.22, 5.0, 21.28], [3.96, -1.54, 21.29], [1.44, 7.18, 21.29], [0.19, 0.64, 21.29], [6.48, -1.54, 21.29], [2.7, 0.64, 21.28], [1.44, 2.82, 21.29], [0.18, 5.0, 21.29], [5.22, 0.64, 21.29], [3.96, 2.82, 21.28], [2.7, 5.0, 21.29], [6.48, 2.82, 21.29], [6.48, 4.27, 1.24], [5.22, -2.27, 1.24], [2.71, 6.45, 1.24], [1.45, -0.09, 1.24], [0.19, 2.09, 1.24], [3.97, -0.09, 1.24], [2.71, 2.09, 1.23], [1.45, 4.27, 1.24], [6.48, -0.09, 1.24], [5.22, 2.09, 1.24], [3.96, 4.27, 1.24], [0.19, 6.45, 1.24], [0.19, 7.91, 3.29], [6.48, -3.0, 3.3], [3.96, 5.72, 3.29], [2.71, -0.82, 3.28], [1.45, 1.36, 3.29], [5.22, -0.82, 3.3], [3.97, 1.36, 3.29], [2.7, 3.54, 3.29], [0.19, 3.54, 3.3], [6.48, 1.36, 3.29], [5.22, 3.55, 3.29], [1.44, 5.72, 3.29], [1.45, 7.18, 5.33], [0.19, 0.64, 5.35], [5.23, 5.0, 5.35], [3.97, -1.55, 5.34], [2.71, 0.63, 5.33], [6.48, -1.54, 5.36], [5.23, 0.64, 5.34], [3.96, 2.82, 5.34], [1.44, 2.81, 5.35], [0.18, 5.0, 5.35], [6.48, 2.83, 5.34], [2.7, 4.99, 5.34], [2.71, 6.45, 7.38], [1.44, -0.09, 7.37], [6.49, 4.3, 7.42], [5.25, -2.28, 7.44], [3.96, -0.09, 7.37], [0.18, 2.07, 7.42], [6.48, -0.1, 7.41], [5.23, 2.1, 7.37], [2.71, 2.1, 7.37], [1.44, 4.26, 7.4], [0.19, 6.45, 7.38], [3.98, 4.28, 7.38], [3.95, 5.72, 9.4], [2.7, -0.84, 9.42], [0.2, 7.9, 9.39], [5.13, -0.78, 9.4], [1.53, 1.3, 9.39], [6.46, 1.41, 9.42], [3.98, 1.38, 9.42], [2.76, 3.54, 9.41], [1.46, 5.74, 9.42], [5.23, 3.56, 9.4], [0.14, 3.46, 9.66]], "top_of_the_easiest_route_A": [[5.22, 5.0, 16.0], [4.83, 3.66, 16.0], [2.9, 5.67, 15.99], [2.51, 4.33, 15.99], [3.48, 3.32, 15.99], [3.09, 1.98, 15.99], [0.57, 6.34, 15.98], [0.19, 5.0, 15.98], [1.15, 3.99, 15.98], [0.77, 2.65, 15.99], [1.73, 1.64, 15.99], [1.35, 0.3, 15.99], [5.8, 2.65, 15.99], [5.41, 1.31, 15.99], [6.38, 0.3, 15.98], [6.0, -1.04, 15.99], [6.96, -2.05, 15.99], [6.58, -3.39, 16.0], [7.54, 4.33, 15.99], [7.16, 2.98, 15.99], [4.06, 0.97, 15.99], [3.67, -0.37, 15.99], [4.64, -1.38, 15.99], [4.25, 6.0, 16.0], [2.32, -0.7, 15.99], [1.93, 6.67, 15.99], [3.96, 5.72, 19.25], [2.7, -0.82, 19.25], [0.18, 7.9, 19.25], [6.48, -3.0, 19.25], [5.22, -0.82, 19.25], [1.45, 1.36, 19.25], [0.19, 3.54, 19.26], [6.48, 1.36, 19.26], [3.96, 1.36, 19.25], [2.7, 3.54, 19.25], [1.44, 5.73, 19.26], [5.22, 3.54, 19.25], [5.22, 5.0, 12.71], [3.86, 4.66, 12.71], [2.9, 5.67, 12.72], [1.54, 5.34, 12.7], [3.48, 3.32, 12.69], [2.12, 2.99, 12.68], [0.57, 6.34, 12.71], [6.77, 1.64, 12.7], [1.15, 3.99, 12.68], [7.35, -0.7, 12.69], [1.73, 1.65, 12.68], [0.38, 1.31, 12.68], [5.8, 2.65, 12.71], [4.44, 2.32, 12.7], [6.38, 0.3, 12.7], [5.03, -0.03, 12.71], [6.96, -2.04, 12.69], [5.61, -2.38, 12.71], [7.54, 4.33, 12.69], [6.19, 3.99, 12.7], [4.06, 0.98, 12.7], [2.7, 0.64, 12.69], [4.64, -1.37, 12.72], [3.28, -1.71, 12.71], [2.31, -0.7, 12.7], [0.96, 7.68, 12.7], [5.22, 5.0, 21.28], [3.96, -1.54, 21.28], [1.44, 7.18, 21.29], [0.19, 0.64, 21.28], [6.48, -1.54, 21.28], [2.7, 0.64, 21.28], [1.44, 2.82, 21.28], [0.18, 5.0, 21.29], [5.22, 0.64, 21.28], [3.96, 2.82, 21.28], [2.7, 5.0, 21.28], [6.48, 2.82, 21.28], [6.49, 4.27, 1.23], [5.22, -2.27, 1.23], [2.71, 6.45, 1.24], [1.45, -0.09, 1.24], [0.19, 2.1, 1.23], [3.96, -0.09, 1.23], [2.7, 2.1, 1.23], [1.45, 4.28, 1.23], [6.48, -0.09, 1.23], [5.22, 2.09, 1.23], [3.97, 4.28, 1.23], [0.19, 6.45, 1.24], [0.19, 7.9, 3.3], [6.49, -3.0, 3.27], [3.97, 5.73, 3.29], [2.7, -0.82, 3.31], [1.45, 1.37, 3.28], [5.21, -0.82, 3.27], [3.95, 1.36, 3.28], [2.71, 3.56, 3.27], [0.18, 3.56, 3.27], [6.47, 1.36, 3.29], [5.23, 3.54, 3.27], [1.45, 5.73, 3.3], [1.45, 7.2, 5.41], [0.21, 0.63, 5.34], [5.26, 4.99, 5.33], [3.95, -1.54, 5.36], [2.68, 0.63, 5.36], [6.46, -1.53, 5.29], [5.19, 0.63, 5.33], [3.98, 2.83, 5.29], [1.45, 2.84, 5.29], [0.18, 5.01, 5.34], [6.49, 2.81, 5.34], [2.71, 5.02, 5.35], [2.69, 6.45, 7.46], [1.42, 0.6, 8.47], [6.6, 4.24, 7.39], [5.22, -2.3, 7.36], [3.86, -0.12, 7.42], [0.16, 2.14, 7.27], [6.44, -0.1, 7.34], [5.23, 2.07, 7.36], [2.74, 2.14, 7.3], [1.46, 4.26, 7.35], [0.2, 6.43, 7.41], [4.01, 4.26, 7.35], [4.04, 5.56, 9.41], [0.08, 7.67, 9.52], [6.56, -3.11, 9.35], [5.28, -0.94, 9.39], [0.2, 3.42, 9.34], [6.44, 1.21, 9.42], [3.94, 1.31, 9.36], [2.71, 3.44, 9.35], [1.41, 5.55, 9.44], [5.22, 3.43, 9.39], [2.74, -0.99, 9.86]]}, "notes_on_the_results": {"doubts": ["For Ag as an interstitial, or on a site beside an interstitial Cu atom, at the interface: in RPBE+D4, the program warns that its dispersion energy at its lowest form may not compare with other structures'.", "For Ag as an interstitial, or on a site beside an interstitial Cu atom, at the interface: in RPBE+D4, the point that the search took for its top along [-101] lies under its lowest form or another point of that route, so no barrier is given, nor any value that this route might decide.", "For Ag as an interstitial, or on a site beside an interstitial Cu atom, at the interface: in RPBE+D4, the program warns that its dispersion energy at its highest point along [-101] may not compare with other structures'.", "For Ag as an interstitial, or on a site beside an interstitial Cu atom, at the interface: in RPBE+D4, the point that the search took for its top along [1-21] lies under its lowest form or another point of that route, so no barrier is given, nor any value that this route might decide.", "For Ag as an interstitial, or on a site beside an interstitial Cu atom, at the interface: in RPBE+D4, the program warns that its dispersion energy at its highest point along [1-21] may not compare with other structures'."]}, "run_times": ["r²SCAN+rVV10 stresses of the perfect crystal, for its lattice, in the DFT code (1 atoms): 5 s on 16 vCPUs (AMD EPYC).", "search for forms and paths on the learned potential PET-MAD, 31 runs (107 to 137 atoms): 2 to 3,261 s each on 8 vCPUs (AMD EPYC, Intel Xeon).", "search for forms and paths on the learned potential PET-MAD, 2 runs (135 to 137 atoms): 1,737 to 5,541 s each on 16 vCPUs (AMD EPYC, Intel Xeon).", "force constants on the learned potential PET-MAD, from which DFT's optimiser starts, 62 runs (135 to 137 atoms): 37 to 143 s each on 8 vCPUs (AMD EPYC, Intel Xeon).", "r²SCAN+rVV10 relaxations of forms, paths and saddles in the DFT code, 35 runs (107 to 137 atoms): 163 to 1,272 s each on 8 vCPUs (AMD EPYC, AMD EPYC 9755, Intel Xeon).", "r²SCAN+rVV10 single point, with a search for lower electronic states, in the DFT code, 6 runs (107 to 136 atoms): 390 to 796 s each on 16 vCPUs (AMD EPYC, AMD EPYC 9755, Intel Xeon, Intel Xeon 6975P-C).", "rev-vdW-DF2 stresses of the perfect crystal, for its lattice, in the DFT code (1 atoms): 6 s on 16 vCPUs (AMD EPYC).", "rev-vdW-DF2 single point, with a search for lower electronic states, in the DFT code (136 atoms): 568 s on 16 vCPUs (Intel Xeon Platinum 8488C).", "RPBE+D4 stresses of the perfect crystal, for its lattice, in the DFT code (1 atoms): 6 s on 16 vCPUs (AMD EPYC).", "RPBE+D4 single point, with a search for lower electronic states, in the DFT code (136 atoms): 357 s on 16 vCPUs (Intel Xeon 6975P-C).", "r²SCAN+rVV10 relaxations of forms, paths and saddles in the DFT code, 56 runs (135 to 137 atoms): 8 to 105 s each on one H100.", "r²SCAN+rVV10 single point, with a search for lower electronic states, in the DFT code, 15 runs (135 to 137 atoms): 34 to 52 s each on one H100.", "rev-vdW-DF2 single point, with a search for lower electronic states, in the DFT code, 8 runs (135 to 137 atoms): 21 to 27 s each on one H100.", "RPBE+D4 single point, with a search for lower electronic states, in the DFT code, 8 runs (135 to 137 atoms): 21 to 24 s each on one H100.", "r²SCAN+rVV10 single point, with a search for lower electronic states, in the DFT code, 2 runs (108 to 136 atoms): 32 to 34 s each on one H200.", "rev-vdW-DF2 single point, with a search for lower electronic states, in the DFT code (136 atoms): 27 s on one H200.", "RPBE+D4 single point, with a search for lower electronic states, in the DFT code (136 atoms): 23 s on one H200.", "rev-vdW-DF2 single point, with a search for lower electronic states, in the DFT code, 4 runs (107 to 108 atoms): 473 to 744 s each on 8 vCPUs (AMD EPYC, AMD EPYC 9755).", "RPBE+D4 single point, with a search for lower electronic states, in the DFT code, 4 runs (107 to 108 atoms): 344 to 703 s each on 8 vCPUs (AMD EPYC, AMD EPYC 9755)."]}